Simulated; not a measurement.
{"film": "amorphous In–Zn oxide (In:Zn = 1:1)", "defect": "one F in place of an O", "series": "F atoms in place of O in amorphous In–Zn oxide (In:Zn = 1:1), from site to site", "method": "Plane-wave PAW DFT in our DFT code, at the one k-point (¼, ¼, ¼) and at the film's own fixed lattice. r²SCAN found the structures, with the middle of a smooth cutoff at 330 eV in the searches and then at 540 eV. HSE06, DD-PBE0 and HISS are single points at those structures, at 510 eV. DD-PBE0 has 1/ε∞ = 0.248 of exact exchange, by the film's calculated ε∞, and HISS is a double range-separated hybrid. An even number of electrons was relaxed without spin, and then tested for a lower magnetic state in r²SCAN, but not in the hybrids. \"HSE06, relaxed\" is no single point, but has each structure converged again in HSE06. At each charge DFT relaxed starting structures about the site. Where a first round of those gave a form of the wanted sort, with an even number of electrons, a learned potential proposed more. The lowest form of that sort was taken, which needn't be the lowest in the cell. Where hops were searched, it then settled, step by step, into any lower minimum that it reaches with its charge kept, either over less than 0.2 eV or, if that minimum is no hop away, by a way no higher than its lowest hop. The film wasn't annealed about it. At +1 it's the ion F⁻ at the chosen O's site, or within 2.5 Å of it. At −1, r²SCAN searched for a form that traps two further electrons on metals, of which one lies within 4.2 Å of that site or of the ion. Where there is none, or the level (+1/−1) lies over the conduction edge, it's a shallow donor as far as this search shows, and any such trap is at most metastable. Its starts had the ion at or beside its site, so that form and level are for an ion that has had no time to diffuse away. Parting into a neutral vacancy and a distant ion is often lower, and is estimated apart, where both were calculated. That adds the vacancy's formation energy to that of the added ion that is its cell's lowest in r²SCAN, with no interaction or barrier. Charge 0 wasn't searched, since all three traps of one electron that we tested gave it to the band in a larger cell. A hop moves the defect by over 1.5 Å, or changes which anions are bonded to each other. It keeps its charge all the way, and in r²SCAN has a barrier back of at least 0.15 eV. Ways on which the charge leaves for a band weren't aimed at, and don't count. A move of under 2.5 Å counts only if the ion both loses a metal and gains one. Changing places with an O was hardly searched. A hop may only cross the void that it's in, and leaving that can take several times as much, so the lowest doesn't show how mobile it is. Its hops were aimed at places between the film's atoms. Most leave its own site vacant, though an O may move in. Those by way of a second vacancy, which may be far lower, weren't searched. A hop's barrier is r²SCAN's highest saddle over the start, with no zero-point energy or correction for images. Where it has several, those within 0.1 eV of that one were tested too, and some lower ones, as where its prefactor is large. Its rate adds the waiting time over any of them that lengthens the wait by a quarter or more in some method. An untested one may still be the slowest. A rate is along that one way, and counts no time in any minimum but the start. A hop's end may fall further. A single hop may be undone, so these aren't the activation energies of diffusion. Climbing-image nudged elastic bands (NEBs) ran towards the likeliest neighbouring minima. A saddle was sought at each hump, and any that converged was relaxed down both sides, until saddles, or NEBs with no hump, joined the two ends, or a few rounds had run. The lowest hops found are given, with each sort of end in turn. Rates are from harmonic transition-state theory with quantum modes and no thermal expansion, times Skodje and Truhlar's tunnelling factor for a parabolic barrier. A prefactor is one saddle's rate divided by exp(−barrier/kT), so it includes the zero-point energy, which the barrier leaves out. Every method's rate has r²SCAN's prefactor, in which any other mode within 15 cm⁻¹ of zero counts as 15. The modes are the whole cell's, at the lower cutoff. Structures and charges are r²SCAN's. A way that was still unjoined after a few rounds of NEBs was dropped, unless those put it under every joined hop, in which case more were run. In, Ga and Zn count as bonded to O, F or N within 2.65, 2.35 and 2.5 Å, and to Cl within 0.35 more. Two anions are bonded within 2.1 Å, or 2.3 with Cl. A metal's count of O leaves out an added O₂. Its bond to O is broken or made if it passes that length by 0.15 Å on both sides.", "film's_making": "The film is modelled by 7 cubic, periodic and stoichiometric cells of 162 atoms, with no surface and no hydrogen of their own. A learned potential cooled each from a melt, at 10 K/ps from 1,900 to 700 K, at no pressure. 5 more of this film's cells were dropped for beginning to crystallise. r²SCAN relaxed the cells to zero pressure, though a cube keeps a shear stress of about 1 GPa, and aged them: it put a vacancy (neutral, and +2) or a proton at each O, or a hydride beside each metal atom, relaxed, undid that and relaxed again, and kept any form that was over 0.04 eV lower with no O–O or metal–metal bond. A wider search can still find lower ones. A sputtered or ALD film isn't made so, and its structure may differ.", "known_errors": "At 14 sites of seven such defects in two compositions, r²SCAN's search was repeated with about twice the starts and paths. Two, of F and Cl in an O's place, found lower starts and hadn't ended. Of the others' 14 lowest barriers, eight stayed within 0.05 eV, and six fell, by 3 to 23%, so a lower hop is often missed. Converged again in cells four times as large, in r²SCAN at the lower cutoff, 13 barriers moved by 0.06 eV (root mean square; 4% of their mean), and one of them by about 20%. Another, which moves 26 atoms, didn't converge there. At the same structures, 94 r²SCAN barriers, none of them O₂'s, differed in VASP by 0.05 eV (root mean square; 4% of their mean), and the oxide ion's by 9%. Against the RPA at the same structures, 131 barriers of F, Cl, N₂ and the oxide ion differed by 8% in r²SCAN, 4% in HSE06, 5% in DD-PBE0 and 14% in HISS (root mean squares, over their mean of 1.3 eV). These defects' prefactors weren't tested, and nor was the harmonic approximation.", "lab_check": "We know of no measured barrier or rate that is surely this defect's, so these values are unchecked.", "cell": {"atoms": "In36 Zn36 O90", "side_Å": 12.82, "film's_density_g/cm³": 6.32}, "site": "cell 1, site 74 (In2Zn), an O that was chosen at random, apart from its cell's others", "charges": [{"charge": "+1", "start": {"it_is": "a fluoride ion", "its_anions": [{"atom": "F", "its_metals_(and_how_many_O_each_has)": "In at 2.10 Å (4 O), Zn at 2.23 Å (3 O), In at 2.29 Å (5 O)", "Bader_charge_e": -0.79}]}, "search": "18 relaxations at neighbouring places, 14 NEBs and 12 saddles, some of which may be the same", "hops": [{"hop": "F moves to another place", "its_move_Å": 2.83, "its_metals": {"kept": "In", "lost": "InZn", "gained": "InZn2"}, "from_its_site_at_the_start_and_the_end_Å": [0.1, 2.9], "an_O_ends_within_1_Å_of_where_it_was": false, "saddles_on_the_way": 2, "film's_change": {"furthest_move": "F by 2.83 Å", "move_over_0.5_Å": "1 F, 9 O, 2 Zn and 2 In", "bonds_broken": "6 In–O and 6 Zn–O", "bonds_made": "5 In–O and 5 Zn–O"}, "saddle": {"its_unstable_mode_moves_most": "F", "its_anions": [{"atom": "F", "its_metals_(and_how_many_O_each_has)": "Zn at 2.08 Å (4 O), In at 2.21 Å (5 O), In at 2.53 Å (5 O)", "Bader_charge_e": -0.8}], "atoms_within_3.5_Å_of_the_moving_F_xyz": "F 0.00 0.00 0.00; Zn 1.89 -0.18 0.85; In 0.13 -1.74 -1.35; O 0.75 0.38 2.36; In -1.37 -0.29 2.11; O -2.44 0.70 0.25; O 2.10 -0.89 -1.34; In -1.27 2.46 -0.35; O 0.25 -2.90 0.39; O -1.61 -1.03 -2.26; Zn 2.18 0.86 -1.90; O -1.01 1.80 -2.35; Zn -3.05 -0.89 -0.76; Zn 0.20 2.28 2.53; O 0.22 3.32 0.86", "imaginary_wavenumber_cm⁻¹": 90}, "end": {"it_is": "a fluoride ion", "its_anions": [{"atom": "F", "its_metals_(and_how_many_O_each_has)": "Zn at 2.08 Å (3 O), In at 2.32 Å (4 O), Zn at 2.32 Å (4 O), In at 2.46 Å (5 O)", "Bader_charge_e": -0.8}]}, "end_over_the_start_eV": {"r²SCAN": 1.31, "HSE06": 1.33, "DD-PBE0": 1.33, "HISS": 1.4, "HSE06, relaxed": 1.33}, "barrier_eV": {"r²SCAN": 1.57, "HSE06": 1.61, "DD-PBE0": 1.61, "HISS": 1.66}, "barrier's_range_across_methods": {"eV": 0.09, "percent_of_their_mean": 6}, "zero-point_change_eV": 0.0, "rates": {"100 °C": {"prefactor_THz": 2.0, "log10_of_the_rate_per_second": {"r²SCAN": -8.9, "HSE06": -9.4, "DD-PBE0": -9.4, "HISS": -10.1}, "range_in_decades": 1.2}, "250 °C": {"prefactor_THz": 2.1, "log10_of_the_rate_per_second": {"r²SCAN": -2.8, "HSE06": -3.1, "DD-PBE0": -3.2, "HISS": -3.7}, "range_in_decades": 0.9}, "400 °C": {"prefactor_THz": 2.1, "log10_of_the_rate_per_second": {"r²SCAN": 0.6, "HSE06": 0.3, "DD-PBE0": 0.3, "HISS": -0.1}, "range_in_decades": 0.7}}, "notes": ["At the saddle, relaxing in HSE06 led to another structure, with a move of 0.9 Å, so that has no value.", "Much of the cell rearranges on the way, so its barrier and prefactor may depend strongly on the cell's size."]}], "barriers_of_the_other_hops_that_were_found,_in_r²SCAN_at_the_lower_cutoff_eV": [2.94, 3.44]}], "note_on_the_runs": "A run of rough relaxations has up to four, with the time of all and the steps of the longest.", "run_times": ["rough r²SCAN relaxations of a search, in our DFT code, 5 runs (162 atoms): 428 to 859 s each on 4 vCPUs (AMD EPYC, Intel Xeon).", "rough r²SCAN bands, with their saddles and descents, in our DFT code, 16 runs (162 atoms): 197 to 5,502 s each on 4 vCPUs (AMD EPYC, Intel Xeon).", "r²SCAN saddle search and single point, in our DFT code (162 atoms): 296 s on 8 vCPUs (Intel Xeon).", "single points in HSE06, DD-PBE0, HISS, with the search for lower states, in our DFT code, 2 runs (162 atoms): 43 to 49 s each on one H100.", "HSE06 saddle search and single point, in our DFT code (162 atoms): 51 s on one H100.", "r²SCAN relaxation and single point, in our DFT code (162 atoms): 252 s on 8 vCPUs (Intel Xeon).", "HSE06 relaxation and single point, in our DFT code (162 atoms): 22 s on one H100.", "the whole cell's rough r²SCAN force constants, by finite differences, in our DFT code, 2 runs (162 atoms): 183 to 189 s each on one H100."]}